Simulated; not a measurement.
{"material": "Imm2 Cu₂GeTe₃(121) on P6₃/m LaBr₃(10-10)", "family": "metals on semiconductors and insulators", "design": {"substrate": "LaBr3", "film": "Cu2GeTe3", "fit": 1}, "method": "One abrupt interface between two stoichiometric slabs in vacuum, at 0 K, with the film strained to the substrate. Each crystal was relaxed beforehand in r²SCAN+rVV10 in VASP. The learned potential PET-MAD ranked its faces and endings, and with D3 chose the arrangement, and but for a ferromagnet set the film's thinning and inner displacements and each slab's far face, which DFT holds as they are. r²SCAN+rVV10 in our DFT code (PAW, 480 eV, dipole correction) relaxed up to 6 Å on each side of the interface, and the same atoms of each slab alone, for up to three pairs of endings. The values are those of the pair with the highest work of separation less what its two cuts cost in the potential. Band edges are those of the unstrained bulk crystals in HSE06, plus any spin–orbit shift from r²SCAN in VASP, lined up by the atoms' potentials in each slab's middle, and followed to the interface along any field there.", "check_against_measurements": {"summary": "The barriers were compared with published measurements on 249 pairs, whatever face was measured and with a pair's two barriers related by its measured gap, and were 0.45 eV off for electrons and 0.53 for holes (root mean square), with the largest misses on wide gaps. Their differences between two substrates under one metal beat predicting none, though for electrons only narrowly without the gaps of over 5 eV, but those between two metals on one substrate didn't: they were 0.44 eV off against 0.38, though 70% of those measured at 0.2 eV or more had the right sign. The works were compared with those of 62 pairs, mostly from liquid drops on ceramics or glass and then raised by 28% (the median by which the solid metals' calculated surface energies exceed their liquids' measured surface tensions), and were 0.76 J/m² too high on average, most of all on nitrides, SiC and diamond, and their differences were worse than predicting none (1.04 against 0.54 J/m²). The dipole is unchecked. Where two metals' barriers were calculated to differ by 0.65 eV or more, the measured difference was typically a third of that, so a ranking of metals is the calculation's, and may not hold in real contacts. The 25 electron barriers that were calculated at 0.6 eV or less, with 1.5 eV or more for holes, were 0.5 eV too low on average. About a fifth of the library was added after this comparison: most of its magnets, ordered alloys and semimetals, every crystal of over 24 atoms, and those with Pr, Nd or a noble gas. Eleven electron barriers with those metals, seven of them Cr's, were then 0.77 eV off, or 0.43 without Cr on BN, which was 2.2 eV too low. Three more were stopped unfinished.", "properties": {"electron barrier": {"bar": "missed, with an error in a change of substrate of 0.63 eV, against a bar of 0.40 and 1.31 for predicting no change", "least_change_taken_as_resolved": "0.65 eV"}, "hole barrier": {"bar": "missed, with an error in a change of substrate of 0.80 eV, against a bar of 0.40 and 1.71 for predicting no change", "least_change_taken_as_resolved": "0.8 eV"}}, "failed": {"a barrier's change between two metals on one substrate": "an error of 0.44 eV, against a bar of 0.40 and 0.38 for predicting no change", "work of separation": "an error in a change of 1.04 J/m², against a bar of 0.45 and 0.54 for predicting no change"}}, "known_limit": "Against measurements of liquid metals on crystals with a gap, this method's works of separation did worse than predicting no change. They are those of ideal, clean faces, and can be many times the measured ones, above all on diamond, SiC and nitrides.", "warnings": ["Nothing tests whether the two crystals would react, or whether this interface could be grown. Other faces, endings or oxygen contents can give very different values."], "caution": "Some of these results are doubtful; see the notes after them.", "substrate": {"formula": "LaBr3", "space_group": "P6_3/m", "lattice_lengths_A": [7.973, 7.973, 4.515], "face": "(10-10)", "cells_in_the_ending": 1, "outer_planes_before_relaxing": "Br, LaBr at 1.6 Å, Br at 2.1 Å", "hse06_gap_eV": 4.4, "spin_orbit_coupling_included": true, "bare_ionisation_energy_eV": 7.63, "bare_electron_affinity_eV": 3.23}, "film": {"formula": "Cu2GeTe3", "space_group": "Imm2", "lattice_lengths_A": [4.28, 12.592, 5.886], "face": "(121)", "cells_in_the_ending": 1, "outer_planes_before_relaxing": "Te, Ge at 0.3 Å, CuTe at 1.1 Å, CuTe at 2.2 Å", "bare_work_function_eV": 4.89}, "fit": "3 cells of Cu₂GeTe₃(121) on 4 of LaBr₃(10-10), with [3-1-1] along [0001], in 144.0 Å² and 168 atoms; the film is strained by −3.8% and −4.6% in the plane and +4.1% along its normal", "values": {"electron_barrier_eV": 1.94, "hole_barrier_eV": 2.47, "work_of_separation_J_per_m2": 0.23, "shortest_distance_across_A": 3.26, "interface_dipole_eV": -0.27}, "standard_errors": {}, "definitions": {"electron_barrier_eV": "The substrate's conduction edge less the Fermi level.", "hole_barrier_eV": "The Fermi level less the substrate's valence edge.", "work_of_separation_J_per_m2": "The energy to part the interface into two relaxed slabs, with the film still strained.", "shortest_distance_across_A": "The shortest distance between an atom of the substrate and one of the film.", "interface_dipole_eV": "How far joining raises the film's levels against the substrate's, from where a common vacuum level puts them."}, "search": ["the learned potential PET-MAD, with D3's dispersion, relaxed 32 placings, and has a work of separation of 0.28 J/m² for this one", "LaBr₃ ends, before relaxing and in one cell of its face, in Br, LaBr at 1.6 Å, Br at 2.1 Å", "Cu₂GeTe₃ ends, before relaxing and in one cell of its face, in Te, Ge at 0.3 Å, CuTe at 1.1 Å, CuTe at 2.2 Å"], "other_endings": [], "bonding": "shortest distance across 3.26 Å (Te–Br, the film's atom first); contacts within 1.17 times their covalent radii and 0.7 Å of both atoms' shortest: Te–La 0.7 per nm² at 3.47 Å, Ge–La 0.7 per nm² at 3.53 Å", "structure": {"cell_A": [[-9.03, 0.0, 0.0], [-4.515, -15.946, 0.0], [0.0, 0.0, 46.08]], "symbols": "Br Br La Br Br La Br Br Br Br La Br Br La Br Br Br Br La Br Br La Br Br Br Br La Br Br La Br Br Br Br La Br Br La Br Br Br Br La Br Br La Br Br Br Br La Br Br La Br Br Br Br La Br Br La Br Br Br Br La Br Br La Br Br Br Br La Br Br La Br Br Br Br La Br Br La Br Br Br Br La Br Br La Br Br Cu Te Cu Te Ge Te Cu Te Cu Te Ge Te Cu Te Cu Te Ge Te Cu Te Cu Te Ge Te Cu Te Cu Te Ge Te Cu Te Cu Te Ge Te Cu Te Cu Te Ge Te Cu Te Cu Te Ge Te Cu Te Cu Te Ge Te Cu Te Cu Te Ge Te Cu Te Cu Te Ge Te Cu Te Cu Te Ge Te", "substrate_atoms": 96, "positions_from_the_learned_potential_A": [[-7.9, -3.04, 6.51], [-7.9, -6.15, 7.97], [-5.64, -3.97, 8.29], [-5.64, -0.89, 8.58], [-7.9, -3.16, 10.24], [-7.9, -0.03, 10.52], [-5.65, -5.91, 10.76], [-5.64, -1.26, 12.23], [-7.9, -6.71, 13.42], [-7.9, -2.11, 14.89], [-5.64, -7.97, 15.13], [-5.64, -4.83, 15.48], [-7.9, -7.13, 17.07], [-7.9, -3.99, 17.43], [-5.64, -1.88, 17.67], [-5.64, -5.25, 19.13], [-7.9, -2.73, 20.33], [-7.91, -6.05, 21.87], [-5.64, -3.97, 22.02], [-5.54, -0.83, 22.34], [-7.87, -3.1, 23.94], [-12.34, -15.94, 24.11], [-5.64, -5.84, 24.67], [-5.75, -1.01, 26.11], [-3.39, -3.04, 6.51], [-3.38, -6.15, 7.97], [-1.12, -3.97, 8.29], [-1.12, -0.89, 8.58], [-3.39, -3.16, 10.24], [-3.39, -0.03, 10.52], [-10.16, -5.91, 10.76], [-1.13, -1.26, 12.23], [-3.39, -6.71, 13.42], [-3.39, -2.11, 14.89], [-10.16, -7.97, 15.13], [-10.16, -4.83, 15.48], [-3.39, -7.13, 17.07], [-3.39, -3.99, 17.43], [-1.13, -1.88, 17.67], [-10.16, -5.25, 19.13], [-3.39, -2.73, 20.33], [-3.4, -6.05, 21.76], [-1.13, -3.96, 22.01], [-1.16, -0.83, 22.33], [-3.37, -3.08, 24.02], [-3.33, -0.0, 24.36], [-10.24, -5.84, 24.6], [-0.79, -1.01, 26.0], [-7.9, -11.01, 6.51], [-7.9, -14.12, 7.97], [-5.64, -11.94, 8.29], [-5.64, -8.87, 8.58], [-7.9, -11.13, 10.24], [-7.9, -8.0, 10.52], [-5.65, -13.88, 10.76], [-5.64, -9.23, 12.23], [-7.9, -14.68, 13.42], [-7.9, -10.08, 14.89], [-5.64, -15.95, 15.13], [-5.64, -12.81, 15.48], [-7.9, -15.1, 17.07], [-7.9, -11.96, 17.43], [-5.64, -9.85, 17.67], [-5.64, -13.22, 19.13], [-7.9, -10.7, 20.33], [-7.89, -14.05, 21.85], [-5.67, -11.93, 21.99], [-5.73, -8.79, 22.29], [-7.94, -11.07, 23.98], [-7.99, -7.98, 24.39], [-5.62, -13.83, 24.56], [-5.59, -9.14, 25.83], [-3.39, -11.01, 6.51], [-12.42, -14.12, 7.97], [-10.16, -11.94, 8.29], [-10.15, -8.87, 8.58], [-3.39, -11.13, 10.24], [-3.39, -8.0, 10.52], [-10.16, -13.88, 10.76], [-10.16, -9.23, 12.23], [-12.42, -14.68, 13.42], [-3.39, -10.08, 14.89], [-10.16, -15.95, 15.13], [-10.16, -12.81, 15.48], [-12.42, -15.1, 17.07], [-12.42, -11.96, 17.43], [-10.16, -9.85, 17.67], [-10.16, -13.22, 19.13], [-3.39, -10.7, 20.33], [-12.39, -14.05, 21.74], [-10.14, -11.93, 21.99], [-10.13, -8.79, 22.29], [-3.4, -11.12, 23.87], [-3.42, -8.02, 24.1], [-10.13, -13.82, 24.64], [-10.42, -9.11, 25.98], [-2.93, -1.41, 38.14], [-4.91, -12.68, 39.57], [-12.71, -14.33, 38.06], [-8.75, -0.72, 38.56], [-6.7, -2.04, 37.7], [-7.83, -14.97, 37.47], [-1.31, -0.43, 36.54], [-11.17, -13.55, 36.19], [-9.29, -15.08, 35.45], [-5.93, -1.33, 35.17], [-4.03, -13.61, 34.42], [-5.03, -15.95, 34.15], [-7.65, -1.42, 33.33], [-8.46, -14.43, 33.15], [-6.57, -15.77, 32.13], [-12.2, -12.82, 31.96], [-10.25, -14.46, 31.27], [-6.68, -0.91, 31.08], [-4.74, -12.52, 29.87], [-5.86, -14.88, 29.85], [-8.78, -0.8, 29.82], [-9.7, -13.94, 28.76], [-3.6, -10.43, 29.0], [-3.96, -12.3, 27.46], [-7.44, -6.73, 38.14], [-4.91, -2.05, 39.57], [-3.68, -3.7, 38.06], [-4.23, -6.04, 38.56], [-2.18, -7.36, 37.7], [-7.83, -4.34, 37.47], [-5.82, -5.75, 36.54], [-2.14, -2.92, 36.19], [-9.29, -4.45, 35.45], [-10.44, -6.64, 35.17], [-4.03, -2.98, 34.42], [-5.03, -5.31, 34.15], [-3.13, -6.73, 33.3], [-8.49, -3.78, 33.15], [-6.65, -5.22, 32.2], [-3.15, -2.12, 32.05], [-1.32, -3.84, 31.34], [-2.28, -6.2, 30.99], [-4.81, -2.33, 30.18], [-6.14, -4.43, 29.82], [-4.48, -6.28, 29.84], [-9.75, -2.9, 28.94], [-7.52, -15.32, 27.83], [-3.39, -2.07, 28.14], [-11.96, -12.04, 38.14], [-9.43, -7.37, 39.57], [-8.2, -9.01, 38.06], [-8.75, -11.35, 38.56], [-6.7, -12.68, 37.7], [-3.31, -9.66, 37.47], [-10.34, -11.06, 36.54], [-6.66, -8.23, 36.19], [-4.78, -9.76, 35.45], [-5.93, -11.96, 35.17], [-8.55, -8.29, 34.42], [-9.54, -10.63, 34.15], [-7.66, -12.07, 33.35], [-3.96, -9.1, 33.16], [-11.13, -10.52, 32.19], [-7.82, -7.45, 31.98], [-5.88, -9.09, 31.41], [-6.74, -11.5, 31.09], [-9.41, -7.45, 29.9], [-10.26, -9.86, 29.91], [-8.77, -11.83, 29.67], [-5.39, -8.43, 28.93], [-7.54, -4.44, 27.51], [-8.21, -6.93, 27.73]], "relaxed_positions_A": [[-7.9, -3.04, 6.51], [-7.9, -6.15, 7.97], [-5.64, -3.97, 8.29], [-5.64, -0.89, 8.58], [-7.9, -3.16, 10.24], [-7.9, -0.03, 10.52], [-5.65, -5.91, 10.76], [-5.64, -1.26, 12.23], [-7.9, -6.71, 13.42], [-7.9, -2.11, 14.89], [-5.64, -7.97, 15.13], [-5.64, -4.83, 15.48], [-7.9, -7.13, 17.07], [-7.9, -3.99, 17.43], [-5.64, -1.88, 17.67], [-5.64, -5.25, 19.13], [-7.9, -2.73, 20.33], [-7.92, -6.05, 21.87], [-5.64, -3.97, 22.05], [-5.54, -0.83, 22.32], [-7.88, -3.1, 23.96], [-12.35, -15.93, 24.1], [-5.61, -5.84, 24.66], [-5.8, -0.96, 26.09], [-3.39, -3.04, 6.51], [-3.38, -6.15, 7.97], [-1.12, -3.97, 8.29], [-1.12, -0.89, 8.58], [-3.39, -3.16, 10.24], [-3.39, -0.03, 10.52], [-10.16, -5.91, 10.76], [-1.13, -1.26, 12.23], [-3.39, -6.71, 13.42], [-3.39, -2.11, 14.89], [-10.16, -7.97, 15.13], [-10.16, -4.83, 15.48], [-3.39, -7.13, 17.07], [-3.39, -3.99, 17.43], [-1.13, -1.88, 17.67], [-10.16, -5.25, 19.13], [-3.39, -2.73, 20.33], [-3.41, -6.05, 21.74], [-1.13, -3.96, 22.05], [-1.17, -0.83, 22.32], [-3.38, -3.08, 24.05], [-3.34, -0.0, 24.4], [-10.27, -5.82, 24.61], [-0.8, -1.0, 26.0], [-7.9, -11.01, 6.51], [-7.9, -14.12, 7.97], [-5.64, -11.94, 8.29], [-5.64, -8.87, 8.58], [-7.9, -11.13, 10.24], [-7.9, -8.0, 10.52], [-5.65, -13.88, 10.76], [-5.64, -9.23, 12.23], [-7.9, -14.68, 13.42], [-7.9, -10.08, 14.89], [-5.64, -15.95, 15.13], [-5.64, -12.81, 15.48], [-7.9, -15.1, 17.07], [-7.9, -11.96, 17.43], [-5.64, -9.85, 17.67], [-5.64, -13.22, 19.13], [-7.9, -10.7, 20.33], [-7.9, -14.05, 21.84], [-5.67, -11.92, 22.01], [-5.73, -8.78, 22.26], [-7.94, -11.07, 23.99], [-8.0, -7.97, 24.43], [-5.62, -13.81, 24.56], [-5.59, -9.16, 25.8], [-3.39, -11.01, 6.51], [-12.42, -14.12, 7.97], [-10.16, -11.94, 8.29], [-10.15, -8.87, 8.58], [-3.39, -11.13, 10.24], [-3.39, -8.0, 10.52], [-10.16, -13.88, 10.76], [-10.16, -9.23, 12.23], [-12.42, -14.68, 13.42], [-3.39, -10.08, 14.89], [-10.16, -15.95, 15.13], [-10.16, -12.81, 15.48], [-12.42, -15.1, 17.07], [-12.42, -11.96, 17.43], [-10.16, -9.85, 17.67], [-10.16, -13.22, 19.13], [-3.39, -10.7, 20.33], [-12.4, -14.05, 21.71], [-10.14, -11.94, 22.02], [-10.12, -8.79, 22.28], [-3.4, -11.13, 23.88], [-3.43, -8.02, 24.1], [-10.15, -13.79, 24.62], [-10.43, -9.12, 25.97], [-2.92, -1.45, 38.18], [-4.9, -12.72, 39.61], [-12.7, -14.36, 38.09], [-8.74, -0.76, 38.59], [-6.69, -2.08, 37.73], [-7.82, -15.01, 37.5], [-1.3, -0.47, 36.57], [-11.16, -13.59, 36.22], [-9.28, -15.12, 35.48], [-5.92, -1.36, 35.21], [-4.02, -13.64, 34.45], [-5.02, -15.98, 34.19], [-7.63, -1.43, 33.36], [-8.46, -14.44, 33.2], [-6.56, -15.75, 32.15], [-12.22, -12.82, 31.99], [-10.25, -14.47, 31.33], [-6.68, -0.9, 31.1], [-4.77, -12.55, 29.87], [-5.77, -14.92, 29.87], [-8.72, -0.84, 29.76], [-9.66, -13.92, 28.83], [-3.61, -10.48, 29.03], [-3.97, -12.33, 27.46], [-7.43, -6.76, 38.18], [-4.9, -2.09, 39.61], [-3.67, -3.73, 38.09], [-4.22, -6.07, 38.59], [-2.17, -7.4, 37.73], [-7.82, -4.38, 37.5], [-5.81, -5.79, 36.57], [-2.13, -2.95, 36.22], [-9.28, -4.48, 35.48], [-10.43, -6.68, 35.21], [-4.02, -3.01, 34.45], [-5.02, -5.35, 34.19], [-3.11, -6.75, 33.33], [-8.49, -3.78, 33.2], [-6.68, -5.27, 32.28], [-3.16, -2.09, 32.09], [-1.33, -3.84, 31.39], [-2.27, -6.2, 31.02], [-4.78, -2.3, 30.21], [-6.02, -4.48, 29.95], [-4.39, -6.34, 29.76], [-9.73, -2.93, 28.98], [-7.5, -15.29, 27.86], [-3.4, -2.04, 28.18], [-11.95, -12.08, 38.18], [-9.42, -7.41, 39.61], [-8.19, -9.05, 38.09], [-8.74, -11.39, 38.59], [-6.69, -12.71, 37.73], [-3.3, -9.69, 37.5], [-10.33, -11.1, 36.57], [-6.65, -8.27, 36.22], [-4.77, -9.8, 35.48], [-5.92, -11.99, 35.21], [-8.54, -8.33, 34.45], [-9.53, -10.67, 34.19], [-7.63, -12.09, 33.37], [-3.96, -9.11, 33.21], [-11.14, -10.54, 32.25], [-7.85, -7.47, 31.99], [-5.88, -9.11, 31.47], [-6.75, -11.52, 31.1], [-9.41, -7.44, 29.87], [-10.29, -9.85, 29.96], [-8.77, -11.77, 29.67], [-5.37, -8.47, 28.98], [-7.43, -4.42, 27.68], [-8.19, -6.9, 27.73]], "largest_force_eV_per_A": 0.054}, "notes_on_the_results": {"warnings": ["The interface has rearranged, moving an atom of Ge in Cu₂GeTe₃ by 1.2 Å. The work includes that, and another search could end elsewhere."]}, "run_times": ["structure search with the learned potential PET-MAD and D3 (168 atoms): 279 s on 16 vCPUs (AMD EPYC).", "r²SCAN+rVV10 potentials and edges of a bulk crystal in our DFT code (8 atoms): 8 s on 16 vCPUs (AMD EPYC).", "HSE06 band edges of a bulk crystal in our DFT code (8 atoms): 10 s on 16 vCPUs (AMD EPYC).", "r²SCAN+rVV10 relaxation of a slab in our DFT code, 3 runs (72 to 168 atoms): 42 to 747 s each on 16 vCPUs (AMD EPYC, Intel Xeon).", "r²SCAN+rVV10 single point of a slab in our DFT code, 3 runs (72 to 168 atoms): 83 to 366 s each on 16 vCPUs (AMD EPYC, Intel Xeon)."]}